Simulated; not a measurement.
{"material": "Fdd2 Au₂O₃(110) on P-43m Cu₃TaSe₄(100)", "family": "junctions of semiconductors and insulators", "design": {"substrate": "Cu3TaSe4", "film": "Au2O3", "fit": 1}, "method": "One abrupt interface between two stoichiometric slabs in vacuum, at 0 K, with the film strained to the substrate. Indices are on the axes of each space group's standard setting. Each crystal was relaxed beforehand in r²SCAN+rVV10 in VASP. The learned potential PET-MAD ranked its faces and endings, and with D3 chose the arrangement, and but for magnetic metals and some other magnets set the film's thinning and inner displacements and each slab's far face, which DFT holds as they are. r²SCAN+rVV10 in our DFT code (PAW, 480 eV, dipole correction) relaxed up to 6 Å on each side of the interface, and the same atoms of each slab alone, for up to three pairs of endings. The values are those of the pair with the highest work of separation less the cost of its two cuts, which is the potential's less what the bare slabs gain in DFT. Band edges are those of the unstrained bulk crystals in HSE06, plus any spin–orbit shift from r²SCAN in VASP, lined up by the atoms' potentials in each slab's middle, and followed to the interface along any field there.", "check_against_measurements": {"summary": "The valence offsets were compared with published measurements on 103 pairs, whatever face was measured, and the conduction offsets on 40, many of them derived from measured gaps. They were 0.91 and 0.93 eV off (root mean square). Half of the valence offsets were within 0.38 eV, but 19 missed by over 1 eV, and the worst by 3.9 eV. Sorted afterwards, those with a face that is said to be made neutral by a partly filled plane, or with a warning of a field, did no better than predicting no change, and those with a gap of over 6 eV were about 1.2 eV off. The work and the dipole are unchecked. About a fifth of the library was added after this comparison: most of its magnets, ordered alloys and semimetals, every crystal of over 24 atoms, and those with Pr, Nd or a noble gas.", "properties": {"valence offset": {"bar": "missed, with a mean error in a change of 0.92 eV, against a bar of 0.35 and 1.76 for predicting no change", "least_change_taken_as_resolved": "0.95 eV"}, "conduction offset": {"bar": "missed, with a mean error in a change of 0.70 eV, against a bar of 0.35 and 1.42 for predicting no change", "least_change_taken_as_resolved": "0.95 eV"}}}, "warnings": ["Nothing tests how far the two crystals would react in time, or whether this interface could be grown. Other faces, endings or oxygen contents can give very different values."], "caution": "Some of these results are doubtful; see the notes after them.", "substrate": {"formula": "Cu3TaSe4", "space_group": "P-43m", "lattice_lengths_A": [5.619, 5.619, 5.619], "face": "(100)", "cells_in_the_ending": 2, "outer_planes_before_relaxing": "Cu, Se₄ at 1.4 Å, Cu₄Ta₂ at 2.8 Å", "on_the_relaxed_bare_face": "each element's outermost atom lies at a depth of 0.0 Å for Se, 1.4 Å for Cu and 1.5 Å for Ta", "hse06_gap_eV": 2.39, "r2scan_rvv10_gap_without_spin_orbit_coupling_eV": 1.74, "spin_orbit_coupling_included": true, "bare_ionisation_energy_eV": 6.19, "bare_electron_affinity_eV": 3.8}, "film": {"formula": "Au2O3", "space_group": "Fdd2", "lattice_lengths_A": [10.542, 12.862, 3.847], "face": "(110)", "cells_in_the_ending": 1, "outer_planes_before_relaxing": "O, Au at 0.7 Å, AuO₂ at 1.4 Å, AuO₂ at 2.7 Å (the cut goes through a plane of O₂, and leaves it partly filled, with O)", "on_the_relaxed_bare_face": "each element's outermost atom lies at a depth of 0.0 Å for O and 0.9 Å for Au", "note": "The lattice lengths are the unstrained crystal's, and the bare levels the strained film's.", "hse06_gap_eV": 2.5, "r2scan_rvv10_gap_without_spin_orbit_coupling_eV": 1.28, "spin_orbit_coupling_included": true, "bare_ionisation_energy_eV": 8.22, "bare_electron_affinity_eV": 5.72}, "fit": "2 cells of Au₂O₃(110) on 2 of Cu₃TaSe₄(100), with [1-10] along [011], in 63.2 Å² and 184 atoms; the film is strained by +3.3% and −4.4% in the plane and +0.6% along its normal", "values": {"valence_offset_eV": -0.36, "conduction_offset_eV": -0.25, "work_of_separation_J_per_m2": 1.07, "shortest_distance_across_A": 1.84, "interface_dipole_eV": 1.67, "alignment": "staggered (type II), with the lower conduction edge in Au₂O₃ and the higher valence edge in Cu₃TaSe₄"}, "standard_errors": {}, "definitions": {"valence_offset_eV": "The film's valence edge less the substrate's.", "conduction_offset_eV": "The film's conduction edge less the substrate's.", "work_of_separation_J_per_m2": "The energy to part the interface into two relaxed slabs, with the film still strained.", "shortest_distance_across_A": "The shortest distance between an atom of the substrate and one of the film.", "interface_dipole_eV": "How far joining raises the film's levels against the substrate's, from where a common vacuum level puts them."}, "search": ["the learned potential PET-MAD, with D3's dispersion, relaxed 32 placings, and has a work of separation of 1.55 J/m² for this one", "Cu₃TaSe₄(100) is made neutral by a partly filled outer plane, and ends, before relaxing and in 2 cells of its face, in Cu, Se₄ at 1.4 Å, Cu₄Ta₂ at 2.8 Å", "Au₂O₃ ends, before relaxing and in one cell of its face, in O, Au at 0.7 Å, AuO₂ at 1.4 Å, AuO₂ at 2.7 Å (the cut goes through a plane of O₂, and leaves it partly filled, with O)"], "other_endings": [], "bonding": "shortest distance across 1.84 Å (O–Cu, the film's atom first); contacts within 1.17 times their covalent radii and 0.7 Å of both atoms' shortest: O–Cu 3.2 per nm² at 1.84–1.96 Å, O–Ta 1.6 per nm² at 1.88 Å, Au–Se 6.3 per nm² at 2.41–2.70 Å", "structure": {"cell_A": [[5.619, 5.619, 0.0], [-5.619, 5.619, 0.0], [0.0, 0.0, 60.48]], "symbols": "Cu Se Se Se Se Cu Cu Ta Cu Cu Ta Se Se Se Se Cu Cu Se Se Se Se Cu Cu Ta Cu Cu Ta Se Se Se Se Cu Cu Se Se Se Se Cu Cu Ta Cu Cu Ta Se Se Se Se Cu Cu Se Se Se Se Cu Cu Ta Cu Cu Ta Se Se Se Se Cu O Au O Au O O Au O Au O O Au O Au O O Au O Au O O Au O Au O O Au O Au O O Au O Au O O Au O Au O O Au O Au O O Au O Au O O Au O Au O O Au O Au O O Au O Au O O Au O Au O O Au O Au O O Au O Au O O Au O Au O O Au O Au O O Au O Au O O Au O Au O O Au O Au O O Au O Au O O Au O Au O O Au O Au O", "substrate_atoms": 64, "positions_from_the_learned_potential_A": [[2.8, 2.81, 6.99], [4.24, 4.24, 8.12], [1.37, 1.38, 8.12], [-1.39, 4.23, 8.08], [1.39, 7.01, 8.08], [0.0, 8.36, 9.51], [2.74, 5.62, 9.51], [2.81, 2.81, 9.57], [-0.0, 2.87, 9.52], [-2.76, 5.61, 9.51], [2.81, 8.43, 9.42], [1.39, 4.22, 10.95], [-1.4, 7.01, 10.95], [1.41, 9.82, 10.88], [4.2, 7.03, 10.88], [-2.81, 8.43, 12.31], [2.81, 8.43, 12.31], [4.22, 4.22, 13.71], [-4.22, 7.02, 13.71], [-1.4, 4.22, 13.71], [1.4, 7.02, 13.71], [-0.0, 8.43, 15.12], [2.81, 5.62, 15.12], [-2.81, 8.43, 15.12], [0.0, 2.81, 15.12], [-2.81, 5.62, 15.12], [2.81, 8.43, 15.12], [1.4, 4.22, 16.54], [-1.4, 7.02, 16.54], [-4.22, 4.22, 16.54], [-1.4, 1.4, 16.54], [-2.81, 8.43, 17.93], [2.81, 8.43, 17.93], [4.22, 4.22, 19.33], [-4.22, 7.02, 19.33], [-1.4, 4.22, 19.33], [1.4, 7.02, 19.33], [-0.0, 8.43, 20.74], [2.81, 5.62, 20.74], [-2.81, 8.43, 20.74], [0.0, 2.81, 20.74], [-2.81, 5.62, 20.74], [2.81, 8.43, 20.74], [1.4, 4.22, 22.15], [-1.4, 7.02, 22.15], [-4.22, 4.22, 22.15], [-1.4, 1.4, 22.15], [2.74, 2.76, 23.58], [-2.72, 2.89, 23.51], [-1.44, 9.8, 24.83], [1.38, 1.49, 25.12], [-1.41, 4.25, 24.93], [1.55, 7.06, 24.79], [0.1, 8.52, 25.98], [3.08, 5.73, 26.15], [2.77, 2.83, 26.65], [-0.0, 3.0, 26.42], [-2.8, 5.62, 26.35], [-2.78, 2.83, 26.38], [1.29, 4.82, 27.37], [-0.97, 6.9, 27.28], [1.19, 9.85, 27.66], [-1.32, 1.38, 27.76], [-2.37, 4.3, 28.67], [-1.92, 5.32, 53.49], [2.23, 3.57, 52.52], [4.28, 6.78, 52.26], [-0.49, 2.91, 52.14], [0.61, 4.77, 52.09], [0.48, 7.23, 50.98], [2.15, 8.32, 50.9], [-1.74, 3.64, 50.68], [0.76, 5.38, 50.11], [2.78, 7.09, 49.46], [0.76, 3.53, 49.47], [-1.07, 3.53, 48.75], [0.67, 5.96, 48.18], [1.63, 7.69, 47.98], [-2.95, 3.78, 47.93], [-0.34, 3.58, 46.85], [1.38, 4.62, 46.8], [3.1, 5.59, 46.58], [-0.1, 1.69, 46.06], [-0.85, 6.25, 45.34], [2.72, 8.29, 45.34], [3.7, 5.5, 44.63], [-0.18, 2.29, 44.1], [0.78, 4.02, 43.88], [1.82, 5.74, 43.83], [1.62, 8.34, 42.75], [-2.29, 3.77, 42.7], [-0.56, 4.74, 42.48], [1.86, 6.46, 41.96], [-1.7, 2.58, 41.24], [1.87, 4.63, 41.24], [0.04, 4.64, 40.52], [1.78, 7.06, 40.0], [-2.88, 3.17, 39.78], [-1.84, 4.89, 39.73], [0.77, 4.68, 38.65], [2.48, 5.72, 38.6], [4.21, 6.69, 38.38], [1.0, 2.8, 37.85], [0.26, 7.35, 37.14], [-1.79, 3.78, 37.14], [-0.81, 0.98, 36.42], [0.93, 3.39, 35.9], [1.88, 5.13, 35.68], [2.92, 6.84, 35.63], [-2.89, 3.82, 34.57], [-1.16, 4.86, 34.53], [0.56, 5.84, 34.28], [2.95, 7.56, 33.76], [-0.55, 3.67, 33.09], [2.99, 5.76, 32.98], [1.15, 5.79, 32.31], [2.86, 8.2, 31.86], [-1.8, 4.3, 31.71], [-0.76, 6.02, 31.64], [1.81, 5.87, 30.4], [3.6, 6.94, 30.25], [-0.26, 2.2, 30.22], [1.94, 4.01, 29.54], [-0.68, 4.78, 29.13], [0.89, 2.51, 53.49], [-0.58, 6.38, 52.52], [1.47, 9.59, 52.26], [-3.3, 5.72, 52.14], [-2.2, 7.58, 52.09], [3.29, 4.42, 50.98], [4.96, 5.51, 50.9], [-4.55, 6.45, 50.68], [-2.05, 8.19, 50.11], [-0.03, 9.9, 49.46], [-2.05, 6.34, 49.47], [-3.88, 6.34, 48.75], [-2.14, 8.76, 48.18], [4.44, 4.88, 47.98], [-0.14, 0.97, 47.93], [-3.15, 6.38, 46.85], [-1.43, 7.43, 46.8], [0.29, 8.4, 46.58], [-2.91, 4.5, 46.06], [1.96, 3.44, 45.34], [-0.09, 11.1, 45.34], [0.9, 8.31, 44.63], [-2.99, 5.1, 44.1], [-2.03, 6.83, 43.88], [-0.99, 8.55, 43.83], [4.43, 5.53, 42.75], [0.52, 0.96, 42.7], [-3.37, 7.55, 42.48], [-0.95, 9.27, 41.96], [-4.51, 5.39, 41.24], [-0.94, 7.44, 41.24], [-2.77, 7.45, 40.52], [-1.03, 9.87, 40.0], [-0.07, 0.36, 39.78], [0.97, 2.08, 39.73], [-2.04, 7.49, 38.65], [-0.33, 8.53, 38.6], [1.4, 9.5, 38.38], [-1.81, 5.61, 37.85], [3.06, 4.54, 37.14], [-4.6, 6.59, 37.14], [-3.62, 3.79, 36.42], [-1.88, 6.2, 35.9], [-0.93, 7.94, 35.68], [0.11, 9.65, 35.63], [-0.09, 1.03, 34.56], [1.64, 2.06, 34.49], [-2.25, 8.64, 34.24], [0.12, 10.4, 33.74], [-3.4, 6.5, 33.03], [0.16, 8.6, 32.94], [-1.69, 8.59, 32.25], [-0.03, 11.06, 31.85], [0.98, 1.51, 31.61], [2.07, 3.18, 31.46], [-1.03, 8.61, 30.33], [0.74, 9.62, 30.33], [-3.12, 4.96, 30.33], [-0.84, 6.66, 29.68], [2.24, 2.37, 28.41]], "relaxed_positions_A": [[2.8, 2.81, 6.99], [4.24, 4.24, 8.12], [1.37, 1.38, 8.12], [-1.39, 4.23, 8.08], [1.39, 7.01, 8.08], [0.0, 8.36, 9.51], [2.74, 5.62, 9.51], [2.81, 2.81, 9.57], [-0.0, 2.87, 9.52], [-2.76, 5.61, 9.51], [2.81, 8.43, 9.42], [1.39, 4.22, 10.95], [-1.4, 7.01, 10.95], [1.41, 9.82, 10.88], [4.2, 7.03, 10.88], [-2.81, 8.43, 12.31], [2.81, 8.43, 12.31], [4.22, 4.22, 13.71], [-4.22, 7.02, 13.71], [-1.4, 4.22, 13.71], [1.4, 7.02, 13.71], [0.0, 8.43, 15.12], [2.81, 5.62, 15.12], [-2.81, 8.43, 15.12], [0.0, 2.81, 15.12], [-2.81, 5.62, 15.12], [2.81, 8.43, 15.12], [1.4, 4.22, 16.54], [-1.4, 7.02, 16.54], [-4.22, 4.22, 16.54], [-1.4, 1.4, 16.54], [-2.81, 8.43, 17.93], [2.81, 8.43, 17.93], [4.22, 4.22, 19.33], [-4.22, 7.02, 19.33], [-1.4, 4.22, 19.33], [1.4, 7.02, 19.33], [0.0, 8.43, 20.74], [2.81, 5.62, 20.74], [-2.81, 8.43, 20.74], [0.0, 2.81, 20.74], [-2.81, 5.62, 20.74], [2.81, 8.43, 20.74], [1.4, 4.22, 22.15], [-1.4, 7.02, 22.15], [-4.22, 4.22, 22.15], [-1.4, 1.4, 22.15], [2.72, 2.73, 23.58], [-2.72, 2.88, 23.52], [-1.46, 9.78, 24.84], [1.34, 1.46, 25.14], [-1.41, 4.27, 24.94], [1.55, 7.05, 24.78], [0.13, 8.52, 25.98], [3.07, 5.74, 26.16], [2.73, 2.82, 26.67], [-0.04, 3.03, 26.46], [-2.8, 5.62, 26.4], [-2.78, 2.82, 26.38], [1.28, 4.84, 27.38], [-0.98, 6.92, 27.29], [1.15, 9.84, 27.68], [-1.31, 1.37, 27.75], [-2.42, 4.41, 28.64], [-1.91, 5.31, 53.48], [2.25, 3.57, 52.51], [4.29, 6.78, 52.25], [-0.48, 2.91, 52.13], [0.63, 4.76, 52.08], [0.5, 7.22, 50.96], [2.16, 8.32, 50.89], [-1.72, 3.63, 50.66], [0.77, 5.38, 50.1], [2.79, 7.08, 49.44], [0.77, 3.52, 49.45], [-1.06, 3.53, 48.73], [0.68, 5.95, 48.17], [1.65, 7.68, 47.97], [-2.93, 3.78, 47.92], [-0.32, 3.57, 46.84], [1.39, 4.62, 46.79], [3.12, 5.59, 46.56], [-0.09, 1.69, 46.04], [-0.84, 6.24, 45.33], [2.74, 8.29, 45.33], [3.72, 5.49, 44.61], [-0.16, 2.29, 44.09], [0.79, 4.02, 43.87], [1.83, 5.74, 43.82], [1.63, 8.34, 42.74], [-2.28, 3.76, 42.69], [-0.55, 4.73, 42.46], [1.87, 6.46, 41.94], [-1.69, 2.58, 41.22], [1.88, 4.63, 41.23], [0.05, 4.64, 40.51], [1.79, 7.05, 39.99], [-2.87, 3.17, 39.76], [-1.83, 4.88, 39.71], [0.78, 4.68, 38.64], [2.49, 5.72, 38.58], [4.22, 6.69, 38.36], [1.01, 2.79, 37.84], [0.27, 7.35, 37.12], [-1.78, 3.77, 37.12], [-0.8, 0.98, 36.41], [0.94, 3.39, 35.89], [1.9, 5.12, 35.66], [2.94, 6.84, 35.61], [-2.87, 3.82, 34.56], [-1.15, 4.86, 34.52], [0.57, 5.83, 34.26], [2.96, 7.57, 33.75], [-0.55, 3.67, 33.08], [2.99, 5.77, 32.96], [1.15, 5.78, 32.3], [2.85, 8.21, 31.85], [-1.8, 4.3, 31.7], [-0.76, 6.02, 31.63], [1.81, 5.88, 30.4], [3.61, 6.93, 30.26], [-0.25, 2.21, 30.22], [1.94, 4.03, 29.55], [-0.69, 4.77, 29.14], [0.9, 2.5, 53.48], [-0.56, 6.38, 52.51], [1.48, 9.59, 52.25], [-3.29, 5.71, 52.13], [-2.18, 7.57, 52.08], [3.31, 4.41, 50.96], [4.97, 5.51, 50.89], [-4.53, 6.44, 50.66], [-2.04, 8.19, 50.1], [-0.02, 9.89, 49.44], [-2.04, 6.33, 49.45], [-3.87, 6.34, 48.73], [-2.13, 8.76, 48.17], [4.46, 4.87, 47.97], [-0.12, 0.97, 47.92], [-3.13, 6.38, 46.84], [-1.42, 7.43, 46.79], [0.31, 8.4, 46.56], [-2.9, 4.5, 46.04], [1.97, 3.43, 45.33], [-0.07, 11.1, 45.33], [0.91, 8.3, 44.61], [-2.97, 5.1, 44.09], [-2.02, 6.83, 43.87], [-0.98, 8.55, 43.82], [4.44, 5.53, 42.74], [0.53, 0.95, 42.69], [-3.36, 7.54, 42.46], [-0.94, 9.27, 41.94], [-4.5, 5.39, 41.22], [-0.93, 7.44, 41.23], [-2.76, 7.45, 40.51], [-1.02, 9.86, 39.99], [-0.06, 0.36, 39.76], [0.98, 2.07, 39.71], [-2.03, 7.48, 38.64], [-0.32, 8.53, 38.58], [1.41, 9.5, 38.36], [-1.79, 5.6, 37.84], [3.08, 4.54, 37.12], [-4.59, 6.58, 37.12], [-3.61, 3.79, 36.41], [-1.87, 6.2, 35.89], [-0.91, 7.93, 35.66], [0.13, 9.65, 35.61], [-0.07, 1.02, 34.55], [1.65, 2.06, 34.48], [-2.24, 8.63, 34.23], [0.13, 10.4, 33.74], [-3.4, 6.51, 33.02], [0.17, 8.61, 32.93], [-1.68, 8.59, 32.25], [-0.03, 11.06, 31.85], [0.98, 1.51, 31.6], [2.08, 3.17, 31.45], [-1.02, 8.61, 30.33], [0.74, 9.61, 30.34], [-3.15, 5.0, 30.36], [-0.83, 6.66, 29.69], [2.22, 2.39, 28.43]], "largest_force_eV_per_A": 0.067}, "notes_on_the_results": {"known_limit": "No atom of Cu₃TaSe₄ moved so far in the joined cell, so that slab may have rearranged differently there, or not at all. Our DFT code often warns that a k-mesh, which is shifted off Γ, lacks the crystal's symmetry. For 107 bulk crystals with that warning, the HSE06 gaps were within 0.1 eV of VASP's. Its effect on the slabs is untested.", "warnings": ["Cu₃TaSe₄'s bare levels, and so the dipole, are those of its partly filled plane, and may be far from a real surface's. So may the line-up, where the crystals hardly bond.", "Alone, the slab of Au₂O₃ carries a field, by which its bare levels were moved 0.14 eV.", "Alone, the slab of Au₂O₃ has states deep in its gap, as a face that isn't fully reconstructed does. Its bare levels, the dipole and the work may therefore be far from a real surface's, and so may the line-up where the crystals hardly bond.", "The joined cell has next to no gap in r²SCAN, so the offsets depend on how the states there are filled.", "The joined cell has rearranged, moving an atom of Cu in Cu₃TaSe₄ by 1.7 Å, and another search could end elsewhere.", "The crystals have begun to react or mix, and the values include that. These atoms have lost at least half of their shortest bonds to their own crystal, and are bonded to the other: 1 Cu of Cu₃TaSe₄ (from Se to O).", "Alone, the slab of Cu₃TaSe₄ has rearranged, moving an atom of Cu by 4.0 Å, much as in the joined cell. Its bare levels are that slab's, and the work is measured against it.", "Alone, the slab of Au₂O₃ has rearranged, moving an atom of O by 3.0 Å. Its bare levels are that slab's, and the work is measured against it."]}, "run_times": ["structure search with the learned potential PET-MAD and D3 (184 atoms): 922 s on 16 vCPUs (AMD EPYC).", "r²SCAN+rVV10 potentials and edges of a bulk crystal in our DFT code, 2 runs (8 to 10 atoms): 5 to 10 s each on 16 vCPUs (AMD EPYC).", "HSE06 band edges of a bulk crystal in our DFT code, 2 runs (8 to 10 atoms): 12 to 13 s each on 16 vCPUs (AMD EPYC).", "r²SCAN+rVV10 relaxation of a slab in our DFT code, 3 runs (64 to 184 atoms): 179 to 1,442 s each on 16 vCPUs (Intel Xeon).", "r²SCAN+rVV10 single point of a slab in our DFT code (184 atoms): 487 s on 60 vCPUs (Intel Xeon).", "r²SCAN+rVV10 single point of a slab in our DFT code, 2 runs (64 to 120 atoms): 182 to 309 s each on 16 vCPUs (Intel Xeon)."]}